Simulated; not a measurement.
{"property": "ideal tensile strength", "host": "AlAs", "host_structure": "zinc-blende", "load": "tension along [1 0 0]", "hydrostatic_pressure_GPa": 4, "series": ["The ideal strength of zinc-blende AlAs in tension along [1 0 0], by pressure"], "definition": "The crystal is stretched along [1 0 0], which is z, with its atoms and the other five stresses relaxed. The x axis is along [0 1 0]. The pressure, which is negative in tension, is applied first and kept. Strains are from that state, and stresses are beyond it. The ideal strength is the first peak of the true stress against the engineering strain, along a path that keeps the cell's periodicity and the symmetry that the load leaves. It is an upper bound for a crystal with no defects, and real ones usually fail far below it.", "method": "r²SCAN, PBEsol and RPBE each relaxed the crystal and followed its own path, in VASP 6.6.1 (a patched build), in a cell of 2 atoms with 5,832 k-points and Gaussian smearing of 0.1 eV. All values are from plane waves to 600 eV and the PAW datasets Al and As_d. Stresses were corrected for the basis's Pulay stress. An optimiser of ours relaxed whatever the load's symmetry leaves free, until what was left should change the stress by about 1% or 0.02 GPa, though a point, even the peak, can be some 6% high where the crystal is about to give way. The highest point was then nudged, within that symmetry, and relaxed again more tightly. A fall of under 2% or 0.03 GPa isn't counted as a peak. The peak is the highest calculated point, so its strain can be off by half a step, and its stress can be about 2% low. HSE06 is a single point at r²SCAN's peak, on 125 k-points. Its stress is the slope of its energy along that path, with r²SCAN's change to the finer mesh added, so it only estimates its own peak. The runs had no spin, and at the highest stress a start from parallel moments found no lower state. r²SCAN's path was tested near its highest stress, and further back if it was unstable there. The test took the phonons by finite displacements (Phonopy), at the 16 wavevectors of a supercell of 32 atoms with 64 k-points, and long waves in every direction from the elastic constants under that stress. It misses instabilities at other wavevectors, and any that has healed by that strain. Wavevectors are in the conventional cell's reciprocal vectors. Gaps are those on the k-mesh. There is no spin–orbit coupling, zero-point motion or temperature.", "known_errors": "Values of this sort haven't been checked against measurements. In a sample of cases, a finer k-mesh with less smearing moved most peaks by under 1%, but several metals' by up to 7%. Where a curve pauses, the mesh can also decide whether that pause counts as the first peak, and so change the value severalfold. Single points in a second code, our DFT code, on the same structures gave most peak stresses within 2%, and all over 1 GPa within 6%. Where PBEsol's peak was estimated in the same way as HSE06's, as a test, it missed that functional's own by 1% at the median, but by over 10% in a few cases.", "doubts": ["Some of these results are doubtful; see the notes after them."], "peak_stress_GPa": {"r2SCAN": 29.6, "PBEsol": 24.4, "RPBE": 23.9, "HSE06": 29.2}, "agreement": "The methods span 5.7 GPa, or 21% of their mean size.", "strain_at_the_peak_percent": {"r2SCAN": 32.5, "PBEsol": 29.0, "RPBE": 30.0}, "how_the_path_ends": {"r2SCAN, PBEsol and RPBE": "The stress passes through a smooth peak."}, "earlier_instability": "In r²SCAN the path becomes unstable at about 25.7% strain and 26.8 GPa, which is 90% of its highest stress, by a long elastic wave that runs along about (0.7, -0.7, 0) in x, y and z and moves the atoms along (0.7, 0.7, 0). Beyond that the crystal would leave this path. It may fail there, or turn into a less symmetric form that carries more, which wasn't followed.", "unstrained_crystal": {"space_group": "F-43m (216)", "conventional_cell_to_which_the_indices_refer": {"r2SCAN": {"a_ang": 5.586}, "PBEsol": {"a_ang": 5.582}, "RPBE": {"a_ang": 5.662}}, "structure_r2SCAN": {"cell_ang": [[2.793, 2.793, 0.0], [0.0, 2.793, 2.793], [2.793, 0.0, 2.793]], "atoms_ang": ["Al 0.000 0.000 0.000", "As 1.396 1.396 1.396"]}}, "path_r2SCAN": {"columns": ["strain_percent", "stress_GPa", "enthalpy_meV_per_atom", "volume_change_percent", "strain_along_x_percent", "strain_along_y_percent", "the_Al–As_bond_that_stretches_most_ang", "gap_eV"], "rows": ["0.0 | 0.0 | 0.0 | 0.0 | 0.0 | 0.0 | 2.419 | 1.73", "1.0 | 0.83 | 0.6 | 0.3 | -0.3 | -0.3 | 2.421 | 1.69", "2.5 | 2.16 | 3.6 | 0.8 | -0.9 | -0.9 | 2.425 | 1.63", "5.0 | 4.54 | 14.7 | 1.5 | -1.7 | -1.7 | 2.433 | 1.52", "7.5 | 7.18 | 33.8 | 2.5 | -2.4 | -2.4 | 2.444 | 1.42", "10.0 | 9.9 | 61.2 | 3.4 | -3.1 | -3.1 | 2.455 | 1.31", "12.5 | 12.8 | 97.3 | 4.5 | -3.6 | -3.6 | 2.468 | 1.21", "15.0 | 15.6 | 141.9 | 5.6 | -4.2 | -4.2 | 2.482 | 1.09", "17.5 | 18.5 | 195.0 | 6.9 | -4.6 | -4.6 | 2.498 | 0.98", "20.0 | 21.3 | 256.3 | 8.3 | -5.0 | -5.0 | 2.515 | 0.74", "22.5 | 23.9 | 325.3 | 9.7 | -5.4 | -5.4 | 2.534 | 0.44", "25.0 | 26.2 | 401.5 | 11.3 | -5.6 | -5.6 | 2.553 | 0.15", "27.5 | 28.1 | 483.6 | 12.9 | -5.9 | -5.9 | 2.573 | 0.0", "30.0 | 29.2 | 569.6 | 14.2 | -6.3 | -6.3 | 2.592 | 0.0", "32.5 | 29.6 | 656.4 | 14.4 | -7.1 | -7.1 | 2.606 | 0.0", "35.0 | 28.9 | 741.4 | 14.0 | -8.1 | -8.1 | 2.617 | 0.0"]}, "tests_of_stability_r2SCAN": {"columns": ["strain_percent", "lowest_phonon", "stiffness_of_the_softest_long_wave_GPa"], "rows": ["20.0 | 1.99 THz at q = (0, 0.5, -0.5) | 4.3", "25.0 | 1.72 THz at q = (0, 0.5, -0.5) | 0.4", "27.5 | 1.59 THz at q = (0, 0.5, -0.5) | -1.1", "30.0 | 1.39 THz at q = (0, 0.5, -0.5) | -2.2"]}, "path_PBEsol_strain_percent_and_stress_GPa": "0.0 0.02; 1.0 0.74; 2.5 1.92; 5.0 4.04; 7.5 6.38; 10.0 8.88; 12.5 11.5; 15.0 14.1; 17.5 16.7; 20.0 19.3; 22.5 21.5; 25.0 23.3; 27.5 24.1; 29.0 24.4; 30.0 24.3; 31.2 23.7; 32.5 22.9", "path_RPBE_strain_percent_and_stress_GPa": "0.0 -0.01; 1.0 0.75; 2.5 1.93; 5.0 4.07; 7.5 6.37; 10.0 8.77; 12.5 11.2; 15.0 13.7; 17.5 16.2; 20.0 18.5; 22.5 20.6; 25.0 22.3; 27.5 23.4; 30.0 23.9; 32.5 23.6; 35.0 21.2", "at_the_highest_stress_r2SCAN": {"space_group": "I-4m2 (119)", "stresses_xx_yy_zz_yz_xz_xy_GPa_tension_positive": [0.0, 0.0, 29.6, 0.0, 0.0, 0.0], "bonds_in_the_cell_with_their_lengths_unstrained_and_here_ang": ["4 Al–As: 2.42 to 2.61"], "structure": {"cell_ang": [[2.595, 2.595, 0.0], [0.0, 2.595, 3.701], [2.595, 0.0, 3.701]], "atoms_ang": ["Al 0.000 0.000 0.000", "As 1.297 1.297 1.850"]}}, "gaps_there_on_HSE06's_mesh_eV": {"HSE06": 0.0, "r2SCAN": 0.0}, "notes_on_the_results": {"doubts": ["HSE06's estimate is rough, since on its coarser k-mesh the same estimate of r²SCAN's own stress is 9% off."]}, "run_times": ["r²SCAN relaxation of the crystal, in VASP, 2 runs (2 atoms): 137 to 198 s each on 16 vCPUs (AMD EPYC).", "r²SCAN relaxations along the path, in VASP (2 atoms): 1,073 s on 16 vCPUs (AMD EPYC).", "r²SCAN single point at the peak, and a trial of moments, in VASP (2 atoms): 357 s on 16 vCPUs (AMD EPYC).", "HSE06 single point at the peak, in VASP (2 atoms): 120 s on 32 vCPUs (AMD EPYC).", "r²SCAN single point at the peak, in VASP (2 atoms): 12 s on 16 vCPUs (AMD EPYC).", "r²SCAN phonons and stiffness of the unstrained crystal, in VASP (32 atoms): 2,181 s on 32 vCPUs (AMD EPYC).", "r²SCAN phonons and stiffness of the strained crystal, in VASP, 4 runs (32 atoms): 2,417 to 3,134 s each on 32 vCPUs (AMD EPYC, Intel Xeon).", "PBEsol relaxation of the crystal, in VASP (2 atoms): 40 s on 16 vCPUs (AMD EPYC).", "PBEsol relaxations along the path, in VASP (2 atoms): 358 s on 16 vCPUs (AMD EPYC).", "RPBE relaxation of the crystal, in VASP (2 atoms): 26 s on 16 vCPUs (AMD EPYC).", "RPBE relaxations along the path, in VASP (2 atoms): 440 s on 16 vCPUs (AMD EPYC)."]}